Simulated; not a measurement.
{"series": "Wet etching by HO₂⁻, as an oxidant, with 3 further water molecules: Si–Si bonds of a centre with OH in cages cut from silicon", "what_changes": "the site", "about": "These values are gathered from the members' own records, and the series may have further members that aren't given here. A pair of members is compared in the methods that have both. The methods disagree on it if two put it in opposite orders, each by more than any stated margin, and it's otherwise too close to tell if one is within that margin. Signs are counted likewise. A percentage is null where the mean size is within the margin. Agreement between methods doesn't show that they're right.", "quantities": [{"quantity": "the free-energy barrier at 25 °C, in kJ/mol, as the largest rise from the separate reactants, their complex or an intermediate", "methods_and_checks": ["Each cluster is a free molecule, whose name gives the bond that breaks after a dash, or as atoms 1 and 2 of its SMILES, and one step's rate isn't a film's etch rate. The functionals' values are def2-TZVPD single points by PySCF 2.15.1, in SMD water unless another continuum is named, on B3LYP-D4's structures, which a learned potential proposed, and with B3LYP-D4's vibrations. Any CCSD(T) is Psi4 1.11's DLPNO, with MP2's correction to the basis limit and ωB97M-V's solvation. The separate reactants are the cluster alone, and the etchant with its waters, each at 1 mol/L but for water, which is pure. Every method's barrier is along the path whose top is the lowest found by ωB97M-V, though it may start from a minimum beside that path, and every method's highest free energy is on that same path, which needn't be the lowest by the other methods. These calculations missed their check against measurements. ωB97M-V's barriers are 13 kJ/mol (17%) off on average for molecules in water, and order 49 of 53 clearly different pairs rightly, but its differences are about as far off as the measured ones are large. Against films' etch rates it's 27 kJ/mol (30%) off for Si, Ge and their compounds, and 44 (54%) too low for metals' oxides. It orders only 24 of 35 clear pairs of films rightly, and wrongly makes nitride faster than silica in dilute HF, and Ge slower than Si in H₂O₂.", "In our oxidations by peroxides, ωB97M-V is on average 14 kJ/mol (about 12% of the barrier) above CCSD(T) at 100 highest saddles whose O–O is over 1.7 Å, by up to 49, but on average level with it at 292 shorter ones. So a barrier with a long O–O is probably too high, and its choice between two mechanisms with unlike O–O lengths is unreliable.", "The products' complex is the lowest oxidised form that was found, which may lie further steps beyond the last saddle."], "members": [{"member": "Si(OH)–Si at a corner of a ten-atom cage cut from silicon and capped with H, as on a (111) face", "note": "Oxidation in several steps.", "ωB97M-V": 39.6, "PBE0-D3(BJ)": 44.3, "r²SCAN-D4": 41.2, "LC-ωPBE-D3(BJ)": 59.5, "ωB97M-V in C-PCM": 40.1}, {"member": "Si(OH)₂–Si on an edge of a ten-atom cage cut from silicon and capped with H, as on a (100) face", "note": "Oxidation in several steps.", "ωB97M-V": 32.8, "PBE0-D3(BJ)": 41.8, "r²SCAN-D4": 35.8, "LC-ωPBE-D3(BJ)": 49.2, "ωB97M-V in C-PCM": 35.3}, {"member": "Si(OH)–Si across the dimer of a nine-atom cage cut from Si(100) and capped with H", "note": "Oxidation in several steps. Its record lists a doubt.", "ωB97M-V": 33.9, "PBE0-D3(BJ)": 44.7, "r²SCAN-D4": 37.9, "LC-ωPBE-D3(BJ)": 55.1, "ωB97M-V in C-PCM": 34.5}, {"member": "Si(OH)–Si under the dimer of a nine-atom cage cut from Si(100) and capped with H", "note": "Oxidation in several steps.", "ωB97M-V": 30.9, "PBE0-D3(BJ)": 39.0, "r²SCAN-D4": 34.3, "LC-ωPBE-D3(BJ)": 58.1, "ωB97M-V in C-PCM": 30.1}], "agreement": {"margin": 4.0, "all methods": {"on_each_member's_sign": {"agree": 4, "disagree": 0}, "on_each_pair's_order": {"agree": 0, "disagree": 1, "too_close_to_tell": 5}}, "PBE0-D3(BJ) against ωB97M-V": {"on_each_member's_sign": {"agree": 4, "disagree": 0}, "on_each_pair's_order": {"agree": 1, "disagree": 0, "too_close_to_tell": 5}, "mean_difference": 8.15, "mean_absolute_difference_as_percent_of_the_mean_size": 23.8, "mean_absolute_difference_in_changes_between_members_as_percent_of_their_mean_size": 70.6}, "r²SCAN-D4 against ωB97M-V": {"on_each_member's_sign": {"agree": 4, "disagree": 0}, "on_each_pair's_order": {"agree": 2, "disagree": 0, "too_close_to_tell": 4}, "mean_difference": 3.0, "mean_absolute_difference_as_percent_of_the_mean_size": 8.7, "mean_absolute_difference_in_changes_between_members_as_percent_of_their_mean_size": 27.9}, "LC-ωPBE-D3(BJ) against ωB97M-V": {"on_each_member's_sign": {"agree": 4, "disagree": 0}, "on_each_pair's_order": {"agree": 2, "disagree": 0, "too_close_to_tell": 4}, "mean_difference": 21.2, "mean_absolute_difference_as_percent_of_the_mean_size": 61.7, "mean_absolute_difference_in_changes_between_members_as_percent_of_their_mean_size": 123.9}, "ωB97M-V in C-PCM against ωB97M-V": {"on_each_member's_sign": {"agree": 4, "disagree": 0}, "on_each_pair's_order": {"agree": 3, "disagree": 0, "too_close_to_tell": 3}, "mean_difference": 0.7, "mean_absolute_difference_as_percent_of_the_mean_size": 3.2, "mean_absolute_difference_in_changes_between_members_as_percent_of_their_mean_size": 36.8}}}, {"quantity": "the path's highest free energy above the separate reactants at 25 °C, in kJ/mol", "methods_and_checks": ["Each cluster is a free molecule, whose name gives the bond that breaks after a dash, or as atoms 1 and 2 of its SMILES, and one step's rate isn't a film's etch rate. The functionals' values are def2-TZVPD single points by PySCF 2.15.1, in SMD water unless another continuum is named, on B3LYP-D4's structures, which a learned potential proposed, and with B3LYP-D4's vibrations. Any CCSD(T) is Psi4 1.11's DLPNO, with MP2's correction to the basis limit and ωB97M-V's solvation. The separate reactants are the cluster alone, and the etchant with its waters, each at 1 mol/L but for water, which is pure. Every method's barrier is along the path whose top is the lowest found by ωB97M-V, though it may start from a minimum beside that path, and every method's highest free energy is on that same path, which needn't be the lowest by the other methods. These calculations missed their check against measurements. ωB97M-V's barriers are 13 kJ/mol (17%) off on average for molecules in water, and order 49 of 53 clearly different pairs rightly, but its differences are about as far off as the measured ones are large. Against films' etch rates it's 27 kJ/mol (30%) off for Si, Ge and their compounds, and 44 (54%) too low for metals' oxides. It orders only 24 of 35 clear pairs of films rightly, and wrongly makes nitride faster than silica in dilute HF, and Ge slower than Si in H₂O₂.", "In our oxidations by peroxides, ωB97M-V is on average 14 kJ/mol (about 12% of the barrier) above CCSD(T) at 100 highest saddles whose O–O is over 1.7 Å, by up to 49, but on average level with it at 292 shorter ones. So a barrier with a long O–O is probably too high, and its choice between two mechanisms with unlike O–O lengths is unreliable.", "The products' complex is the lowest oxidised form that was found, which may lie further steps beyond the last saddle."], "members": [{"member": "Si(OH)–Si at a corner of a ten-atom cage cut from silicon and capped with H, as on a (111) face", "ωB97M-V": 39.6, "PBE0-D3(BJ)": 42.8, "r²SCAN-D4": 35.1, "LC-ωPBE-D3(BJ)": 59.5, "ωB97M-V in C-PCM": 35.2}, {"member": "Si(OH)₂–Si on an edge of a ten-atom cage cut from silicon and capped with H, as on a (100) face", "ωB97M-V": 28.3, "PBE0-D3(BJ)": 32.3, "r²SCAN-D4": 22.6, "LC-ωPBE-D3(BJ)": 49.2, "ωB97M-V in C-PCM": 25.8}, {"member": "Si(OH)–Si across the dimer of a nine-atom cage cut from Si(100) and capped with H", "ωB97M-V": 26.7, "PBE0-D3(BJ)": 33.4, "r²SCAN-D4": 23.5, "LC-ωPBE-D3(BJ)": 50.8, "ωB97M-V in C-PCM": 23.1}, {"member": "Si(OH)–Si under the dimer of a nine-atom cage cut from Si(100) and capped with H", "ωB97M-V": 26.1, "PBE0-D3(BJ)": 30.5, "r²SCAN-D4": 22.4, "LC-ωPBE-D3(BJ)": 56.3, "ωB97M-V in C-PCM": 19.7}], "agreement": {"margin": 4.0, "all methods": {"on_each_member's_sign": {"agree": 4, "disagree": 0}, "on_each_pair's_order": {"agree": 2, "disagree": 1, "too_close_to_tell": 3}}, "PBE0-D3(BJ) against ωB97M-V": {"on_each_member's_sign": {"agree": 4, "disagree": 0}, "on_each_pair's_order": {"agree": 3, "disagree": 0, "too_close_to_tell": 3}, "mean_difference": 4.57, "mean_absolute_difference_as_percent_of_the_mean_size": 15.2, "mean_absolute_difference_in_changes_between_members_as_percent_of_their_mean_size": 25.9}, "r²SCAN-D4 against ωB97M-V": {"on_each_member's_sign": {"agree": 4, "disagree": 0}, "on_each_pair's_order": {"agree": 3, "disagree": 0, "too_close_to_tell": 3}, "mean_difference": -4.28, "mean_absolute_difference_as_percent_of_the_mean_size": 14.2, "mean_absolute_difference_in_changes_between_members_as_percent_of_their_mean_size": 19.7}, "LC-ωPBE-D3(BJ) against ωB97M-V": {"on_each_member's_sign": {"agree": 4, "disagree": 0}, "on_each_pair's_order": {"agree": 2, "disagree": 0, "too_close_to_tell": 4}, "mean_difference": 23.8, "mean_absolute_difference_as_percent_of_the_mean_size": 78.8, "mean_absolute_difference_in_changes_between_members_as_percent_of_their_mean_size": 81.0}, "ωB97M-V in C-PCM against ωB97M-V": {"on_each_member's_sign": {"agree": 4, "disagree": 0}, "on_each_pair's_order": {"agree": 3, "disagree": 0, "too_close_to_tell": 3}, "mean_difference": -4.22, "mean_absolute_difference_as_percent_of_the_mean_size": 14.0, "mean_absolute_difference_in_changes_between_members_as_percent_of_their_mean_size": 29.7}}}]}